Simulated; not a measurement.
{"material": "P-43m Cu₃TaS₄(100) on C2/c Bi₂Ti₄O₁₁(100)", "family": "junctions of semiconductors and insulators", "design": {"substrate": "Bi2Ti4O11", "film": "Cu3TaS4", "fit": 1}, "method": "One abrupt interface between two stoichiometric slabs in vacuum, at 0 K, with the film strained to the substrate. Indices are on the axes of each space group's standard setting. Each crystal was relaxed beforehand in r²SCAN+rVV10 in VASP. The learned potential PET-MAD ranked its faces and endings, and with D3 chose the arrangement, and but for magnetic metals and some other magnets set the film's thinning and inner displacements and each slab's far face, which DFT holds as they are. r²SCAN+rVV10 in our DFT code (PAW, 480 eV, dipole correction) relaxed up to 6 Å on each side of the interface, and the same atoms of each slab alone, for up to three pairs of endings. The values are those of the pair with the highest work of separation less the cost of its two cuts, which is the potential's less what the bare slabs gain in DFT. That pair's bare film is then compared, by its shape, with a table, made once beforehand, of the substrates that this library's calculations relaxed for the same cut of its face. Here the most like of them lies clearly above the lowest in a cell that tiles this one, of those with no more paired anions. So the film is also started from that lowest slab, strained to fit, and relaxed and run in the same way as the search's. It ends 0.26 J/m² lower, so the work of separation, the film's bare levels and the dipole are that film's. The field that carries the film's band edges to the interface in the joined cell is still fitted with the search's own film. Band edges are those of the unstrained bulk crystals in HSE06, plus any spin–orbit shift, lined up by the atoms' potentials in each slab's middle, and followed to the interface along any field there. The spin–orbit shifts of Bi₂Ti₄O₁₁ are HSE06's own, on that build. They're how far the whole zone's edges move, against the mean potential, when the coupling is turned on. The spin–orbit shifts of Cu₃TaS₄ are from r²SCAN in VASP.", "check_against_measurements": {"summary": "The valence offsets were compared with published measurements on 103 pairs, whatever face was measured, and the conduction offsets on 40, many of them derived from measured gaps. They were 0.91 and 0.93 eV off (root mean square). Half of the valence offsets were within 0.38 eV, but 19 missed by over 1 eV, and the worst by 3.9 eV. Sorted afterwards, those with a face that is said to be made neutral by a partly filled plane, or with a warning of a field, did no better than predicting no change, and those with a gap of over 6 eV were about 1.2 eV off. The work and the dipole are unchecked. About a fifth of the library was added after this comparison: most of its magnets, ordered alloys and semimetals, every crystal of over 24 atoms, and those with Pr, Nd or a noble gas.", "properties": {"valence offset": {"bar": "missed, with a mean error in a change of 0.92 eV, against a bar of 0.35 and 1.76 for predicting no change", "least_change_taken_as_resolved": "0.95 eV"}, "conduction offset": {"bar": "missed, with a mean error in a change of 0.70 eV, against a bar of 0.35 and 1.42 for predicting no change", "least_change_taken_as_resolved": "0.95 eV"}}}, "known_limit": "Our DFT code often warns that a k-mesh, which is shifted off Γ, lacks the crystal's symmetry. For 107 bulk crystals with that warning, the HSE06 gaps were within 0.1 eV of VASP's. Its effect on the slabs is untested.", "warnings": ["Only those faces of Bi₂Ti₄O₁₁ that have small cells were tried, so it may have one of lower energy.", "Nothing tests how far the two crystals would react in time, or whether this interface could be grown. Other faces, endings or oxygen contents can give very different values."], "caution": "Some of these results are doubtful; see the notes after them.", "substrate": {"formula": "Bi2Ti4O11", "space_group": "C2/c", "lattice_lengths_A": [14.6, 3.801, 14.941], "face": "(100)", "cells_in_the_ending": 1, "outer_planes_before_relaxing": "BiO, O at 0.8 Å, O at 1.3 Å, BiO at 2.1 Å (the cut goes through a plane of Bi₂O₂, and leaves it partly filled, with BiO)", "on_the_relaxed_bare_face": "each element's outermost atom lies at a depth of 0.0 Å for O, 0.0 Å for Bi and 2.4 Å for Ti", "hse06_gap_eV": 3.54, "r2scan_rvv10_gap_without_spin_orbit_coupling_eV": 2.52, "spin_orbit_coupling_included": true, "bare_ionisation_energy_eV": 7.05, "bare_electron_affinity_eV": 3.51}, "film": {"formula": "Cu3TaS4", "space_group": "P-43m", "lattice_lengths_A": [5.448, 5.448, 5.448], "face": "(100)", "cells_in_the_ending": 2, "outer_planes_before_relaxing": "Cu, S₄ at 1.4 Å, Cu₄Ta₂ at 2.7 Å", "on_the_relaxed_bare_face": "each element's outermost atom lies at a depth of 0.0 Å for S, 1.3 Å for Ta and 1.3 Å for Cu", "note": "The lattice lengths are the unstrained crystal's, and the bare levels the strained film's.", "hse06_gap_eV": 2.85, "r2scan_rvv10_gap_without_spin_orbit_coupling_eV": 2.06, "spin_orbit_coupling_included": true, "bare_ionisation_energy_eV": 6.75, "bare_electron_affinity_eV": 3.9}, "fit": "4 cells of Cu₃TaS₄(100) on 2 of Bi₂Ti₄O₁₁(100), with [01-1] along [010], in 113.6 Å² and 332 atoms; the film is strained by −1.3% and −3.0% in the plane and +1.1% along its normal", "values": {"valence_offset_eV": null, "conduction_offset_eV": null, "work_of_separation_J_per_m2": 0.32, "shortest_distance_across_A": 1.87, "interface_dipole_eV": null, "alignment": null}, "standard_errors": {}, "definitions": {"valence_offset_eV": "The film's valence edge less the substrate's.", "conduction_offset_eV": "The film's conduction edge less the substrate's.", "work_of_separation_J_per_m2": "The energy to part the interface into two relaxed slabs, with the film still strained.", "shortest_distance_across_A": "The shortest distance between an atom of the substrate and one of the film.", "interface_dipole_eV": "How far joining raises the film's levels against the substrate's, from where a common vacuum level puts them."}, "search": ["the learned potential PET-MAD, with D3's dispersion, relaxed 32 placings, and has a work of separation of 0.64 J/m² for this one, against its own bare slabs", "Bi₂Ti₄O₁₁ ends, before relaxing and in one cell of its face, in BiO, O at 0.8 Å, O at 1.3 Å, BiO at 2.1 Å (the cut goes through a plane of Bi₂O₂, and leaves it partly filled, with BiO)", "Cu₃TaS₄(100) is made neutral by a partly filled outer plane, and ends, before relaxing and in 2 cells of its face, in Cu, S₄ at 1.4 Å, Cu₄Ta₂ at 2.7 Å"], "other_endings": [], "bonding": "shortest distance across 1.87 Å (Cu–O, the film's atom first); contacts within 1.17 times their covalent radii and 0.7 Å of both atoms' shortest: Cu–O 1.8 per nm² at 1.87–1.90 Å, S–Bi 0.9 per nm² at 2.87 Å", "structure": {"cell_A": [[7.603, 0.0, 0.0], [0.0, 14.941, 0.0], [0.0, 0.0, 60.48]], "symbols": "Bi O O O O Bi Ti Ti O O O O Ti Ti O O O O O O Ti Ti O O O O Ti Ti Bi Bi O O O O O O O O Bi Bi Ti Ti O O O O Ti Ti O O O O O O Ti Ti O O O O Ti Ti Bi Bi O O O O O O O O Bi Bi Ti Ti O O O O Ti Ti O O O O O O Ti Ti O O O O Ti Ti Bi O O O O Bi Bi O O O O Bi Ti Ti O O O O Ti Ti O O O O O O Ti Ti O O O O Ti Ti Bi Bi O O O O O O O O Bi Bi Ti Ti O O O O Ti Ti O O O O O O Ti Ti O O O O Ti Ti Bi Bi O O O O O O O O Bi Bi Ti Ti O O O O Ti Ti O O O O O O Ti Ti O O O O Ti Ti Bi O O O O Bi Cu S S S S Cu Cu Ta Cu Cu Ta S S S S Cu Cu S S S S Cu Cu Ta Cu Cu Ta S S S S Cu Cu S S S S Cu Cu Ta Cu Cu Ta S S S S Cu Cu S S S S Cu Cu Ta Cu Cu Ta S S S S Cu Cu S S S S Cu Cu Ta Cu Cu Ta S S S S Cu Cu S S S S Cu Cu Ta Cu Cu Ta S S S S Cu Cu S S S S Cu Cu Ta Cu Cu Ta S S S S Cu Cu S S S S Cu Cu Ta Cu Cu Ta S S S S Cu", "substrate_atoms": 204, "positions_from_the_learned_potential_A": [[2.53, 13.51, 7.26], [0.9, 12.09, 7.15], [0.99, 0.03, 7.94], [2.89, 9.57, 8.37], [2.82, 12.54, 9.13], [0.7, 11.03, 8.96], [2.82, 8.24, 9.63], [0.94, 0.49, 9.7], [2.86, 0.28, 9.86], [0.94, 7.75, 9.55], [2.84, 6.33, 10.46], [0.95, 13.8, 10.69], [2.84, 13.6, 11.03], [0.95, 6.22, 10.97], [2.84, 9.29, 11.05], [0.96, 2.05, 10.72], [2.93, 11.91, 11.76], [0.91, 4.56, 11.73], [0.94, 7.16, 12.47], [2.85, 14.48, 12.59], [0.95, 2.81, 12.33], [2.84, 10.31, 12.59], [0.96, 10.12, 12.93], [2.85, 2.56, 12.77], [0.94, 1.19, 13.77], [2.86, 8.66, 13.77], [0.98, 8.39, 13.88], [2.82, 0.92, 13.88], [0.69, 12.9, 14.33], [3.11, 5.43, 14.33], [0.98, 3.97, 14.42], [2.82, 11.44, 14.42], [0.9, 6.82, 15.1], [2.9, 14.29, 15.1], [1.0, 9.3, 15.67], [2.8, 1.83, 15.67], [0.92, 12.15, 16.35], [2.88, 4.68, 16.35], [1.21, 3.22, 16.44], [2.6, 10.69, 16.44], [0.92, 7.73, 16.9], [2.88, 0.26, 16.9], [0.96, 14.93, 17.01], [2.84, 7.46, 17.01], [0.94, 6.0, 17.88], [2.86, 13.47, 17.88], [0.95, 13.27, 18.24], [2.85, 5.8, 18.24], [0.95, 9.02, 18.26], [2.85, 1.55, 18.26], [1.04, 11.6, 19.03], [2.76, 4.13, 19.03], [2.85, 6.71, 19.81], [0.95, 14.18, 19.81], [2.85, 2.46, 19.82], [0.95, 9.93, 19.82], [2.86, 9.73, 20.19], [0.94, 2.26, 20.19], [2.84, 0.79, 21.06], [0.96, 8.26, 21.06], [2.88, 7.99, 21.17], [0.92, 0.52, 21.17], [2.6, 12.51, 21.62], [1.21, 5.04, 21.62], [2.88, 3.58, 21.71], [0.92, 11.05, 21.71], [2.8, 6.43, 22.39], [1.0, 13.9, 22.39], [2.9, 8.91, 22.96], [0.9, 1.44, 22.96], [2.82, 11.75, 23.64], [0.98, 4.28, 23.64], [3.11, 2.83, 23.73], [0.69, 10.3, 23.73], [2.82, 7.34, 24.19], [0.98, 14.81, 24.19], [2.85, 14.59, 24.43], [0.94, 7.09, 24.28], [2.85, 5.62, 25.15], [0.96, 13.11, 25.26], [2.84, 12.86, 25.69], [0.96, 5.43, 25.46], [2.86, 8.54, 25.62], [0.78, 1.19, 25.52], [2.89, 11.14, 26.34], [0.83, 3.79, 26.2], [0.97, 6.39, 27.06], [2.84, 13.65, 27.34], [0.92, 2.14, 27.02], [2.85, 9.48, 27.11], [0.97, 9.39, 27.63], [2.83, 1.81, 27.2], [0.92, 0.62, 28.34], [2.86, 7.92, 28.58], [0.95, 7.46, 28.47], [2.84, 0.25, 28.29], [2.86, 4.71, 29.19], [1.16, 3.35, 28.79], [0.74, 6.15, 29.73], [2.82, 0.66, 30.09], [2.88, 3.41, 30.89], [1.06, 2.01, 30.62], [6.33, 13.51, 7.26], [4.7, 12.09, 7.15], [4.79, 0.03, 7.94], [6.69, 9.57, 8.37], [6.62, 12.54, 9.13], [4.5, 11.03, 8.96], [6.62, 8.24, 9.63], [4.74, 0.49, 9.7], [6.66, 0.28, 9.86], [4.74, 7.75, 9.55], [6.64, 6.33, 10.46], [4.75, 13.8, 10.69], [6.65, 13.6, 11.03], [4.75, 6.22, 10.97], [6.65, 9.29, 11.05], [4.76, 2.05, 10.72], [6.73, 11.91, 11.76], [4.71, 4.56, 11.73], [4.74, 7.16, 12.47], [6.65, 14.48, 12.59], [4.75, 2.81, 12.33], [6.64, 10.31, 12.59], [4.76, 10.12, 12.93], [6.65, 2.56, 12.77], [4.74, 1.19, 13.77], [6.67, 8.66, 13.77], [4.78, 8.39, 13.88], [6.62, 0.92, 13.88], [4.5, 12.9, 14.33], [6.91, 5.43, 14.33], [4.78, 3.97, 14.42], [6.62, 11.44, 14.42], [4.7, 6.82, 15.1], [6.7, 14.29, 15.1], [4.8, 9.3, 15.67], [6.6, 1.83, 15.67], [4.72, 12.15, 16.35], [6.68, 4.68, 16.35], [5.01, 3.22, 16.44], [6.4, 10.69, 16.44], [4.72, 7.73, 16.9], [6.68, 0.26, 16.9], [4.76, 14.93, 17.01], [6.64, 7.46, 17.01], [4.74, 6.0, 17.88], [6.66, 13.47, 17.88], [4.75, 13.27, 18.24], [6.65, 5.8, 18.24], [4.75, 9.02, 18.26], [6.65, 1.55, 18.26], [4.84, 11.6, 19.03], [6.56, 4.13, 19.03], [6.65, 6.71, 19.81], [4.75, 14.18, 19.81], [6.65, 2.46, 19.82], [4.75, 9.93, 19.82], [6.66, 9.73, 20.19], [4.74, 2.26, 20.19], [6.64, 0.79, 21.06], [4.76, 8.26, 21.06], [6.68, 7.99, 21.17], [4.72, 0.52, 21.17], [6.4, 12.51, 21.62], [5.01, 5.04, 21.62], [6.68, 3.58, 21.71], [4.72, 11.05, 21.71], [6.6, 6.43, 22.39], [4.8, 13.9, 22.39], [6.7, 8.91, 22.96], [4.7, 1.44, 22.96], [6.62, 11.75, 23.64], [4.78, 4.28, 23.64], [6.91, 2.83, 23.73], [4.5, 10.3, 23.73], [6.62, 7.34, 24.19], [4.78, 14.81, 24.19], [6.65, 14.48, 24.34], [4.74, 7.1, 24.29], [6.64, 5.64, 25.16], [4.73, 13.11, 25.26], [6.64, 12.88, 25.66], [4.75, 5.43, 25.47], [6.68, 8.57, 25.61], [4.89, 1.18, 25.53], [6.68, 11.17, 26.35], [4.69, 3.78, 26.17], [4.75, 6.34, 27.12], [6.63, 13.71, 27.29], [4.78, 2.15, 27.03], [6.67, 9.49, 27.1], [4.75, 9.36, 27.63], [6.64, 2.02, 27.56], [4.75, 0.62, 28.35], [6.67, 8.01, 28.49], [4.78, 7.5, 28.45], [6.64, 0.18, 28.4], [6.77, 4.64, 28.95], [4.54, 3.33, 28.76], [4.98, 6.28, 29.86], [6.65, 0.07, 30.19], [6.65, 3.36, 30.58], [4.67, 2.08, 30.53], [1.75, 3.0, 53.33], [3.64, 3.01, 52.17], [7.46, 3.01, 52.17], [7.47, 6.74, 52.2], [3.62, 6.75, 52.19], [3.59, 4.93, 50.81], [3.6, 8.57, 50.81], [1.75, 3.01, 50.78], [7.5, 8.56, 50.81], [7.49, 4.92, 50.82], [5.55, 6.75, 50.97], [1.75, 8.61, 49.44], [1.74, 4.88, 49.44], [5.54, 4.9, 49.56], [5.55, 8.59, 49.56], [1.74, 3.01, 48.07], [5.54, 6.75, 48.15], [3.61, 3.02, 46.72], [7.48, 3.01, 46.72], [7.42, 6.75, 46.72], [3.68, 6.75, 46.72], [3.64, 4.88, 45.35], [3.65, 8.62, 45.35], [1.75, 3.01, 45.37], [7.45, 8.62, 45.35], [7.45, 4.88, 45.35], [5.55, 6.75, 45.37], [1.74, 8.63, 44.0], [1.75, 4.87, 44.01], [5.54, 4.89, 44.0], [5.55, 8.61, 44.01], [1.74, 3.02, 42.61], [5.54, 6.75, 42.61], [3.61, 3.02, 41.22], [7.48, 3.01, 41.22], [7.42, 6.75, 41.22], [3.68, 6.75, 41.22], [3.64, 4.88, 39.84], [3.65, 8.62, 39.84], [1.75, 3.01, 39.86], [7.45, 8.62, 39.84], [7.45, 4.88, 39.84], [5.55, 6.75, 39.86], [1.74, 8.63, 38.5], [1.75, 4.87, 38.5], [5.54, 4.89, 38.5], [5.55, 8.61, 38.5], [1.76, 3.03, 37.15], [5.52, 6.77, 37.11], [3.6, 3.17, 35.78], [7.5, 2.98, 35.82], [7.38, 6.75, 35.72], [3.65, 6.88, 35.71], [3.47, 5.04, 34.38], [3.65, 8.64, 34.2], [1.73, 3.04, 34.42], [7.54, 8.5, 34.21], [7.32, 4.81, 34.46], [5.52, 6.76, 34.35], [1.77, 8.59, 32.86], [1.57, 4.89, 33.12], [5.41, 4.83, 33.1], [5.57, 8.55, 32.87], [5.32, 6.64, 31.68], [1.75, 10.47, 53.33], [3.64, 10.48, 52.17], [7.46, 10.48, 52.17], [7.47, 14.21, 52.2], [3.62, 14.22, 52.19], [3.59, 12.4, 50.81], [3.6, 1.1, 50.81], [1.75, 10.48, 50.78], [7.5, 1.09, 50.81], [7.49, 12.39, 50.82], [5.55, 14.22, 50.97], [1.75, 1.14, 49.44], [1.74, 12.35, 49.44], [5.54, 12.37, 49.56], [5.55, 1.12, 49.56], [1.74, 10.48, 48.07], [5.54, 14.22, 48.15], [3.61, 10.49, 46.72], [7.48, 10.48, 46.72], [7.42, 14.22, 46.72], [3.68, 14.22, 46.72], [3.64, 12.35, 45.35], [3.65, 1.15, 45.35], [1.75, 10.48, 45.37], [7.45, 1.15, 45.35], [7.45, 12.35, 45.35], [5.55, 14.22, 45.37], [1.74, 1.16, 44.0], [1.75, 12.35, 44.01], [5.54, 12.36, 44.0], [5.55, 1.14, 44.01], [1.74, 10.49, 42.61], [5.54, 14.22, 42.61], [3.61, 10.49, 41.22], [7.48, 10.48, 41.22], [7.42, 14.22, 41.22], [3.68, 14.22, 41.22], [3.64, 12.35, 39.84], [3.65, 1.15, 39.84], [1.75, 10.48, 39.86], [7.45, 1.15, 39.84], [7.45, 12.35, 39.84], [5.55, 14.22, 39.86], [1.74, 1.16, 38.5], [1.75, 12.35, 38.5], [5.54, 12.36, 38.5], [5.55, 1.14, 38.5], [1.75, 10.48, 37.03], [5.52, 14.21, 37.14], [3.59, 10.52, 35.57], [7.51, 10.41, 35.58], [7.4, 14.05, 35.83], [3.68, 14.21, 35.76], [3.56, 12.45, 34.27], [3.78, 1.25, 34.6], [1.74, 10.48, 34.17], [0.0, 1.01, 34.66], [7.45, 12.33, 34.3], [5.57, 14.2, 34.43], [1.86, 1.03, 33.28], [1.7, 12.41, 32.95], [5.55, 12.42, 32.94], [5.72, 1.25, 33.3], [6.08, 14.24, 31.79]], "relaxed_positions_A": [[2.53, 13.51, 7.26], [0.9, 12.09, 7.15], [0.99, 0.03, 7.94], [2.89, 9.57, 8.37], [2.82, 12.54, 9.13], [0.7, 11.03, 8.96], [2.82, 8.24, 9.63], [0.94, 0.49, 9.7], [2.86, 0.28, 9.86], [0.94, 7.75, 9.55], [2.84, 6.33, 10.46], [0.95, 13.8, 10.69], [2.84, 13.6, 11.03], [0.95, 6.22, 10.97], [2.84, 9.29, 11.05], [0.96, 2.05, 10.72], [2.93, 11.91, 11.76], [0.91, 4.56, 11.73], [0.94, 7.16, 12.47], [2.85, 14.48, 12.59], [0.95, 2.81, 12.33], [2.84, 10.31, 12.59], [0.96, 10.12, 12.93], [2.85, 2.56, 12.77], [0.94, 1.19, 13.77], [2.86, 8.66, 13.77], [0.98, 8.39, 13.88], [2.82, 0.92, 13.88], [0.69, 12.9, 14.33], [3.11, 5.43, 14.33], [0.98, 3.97, 14.42], [2.82, 11.44, 14.42], [0.9, 6.82, 15.1], [2.9, 14.29, 15.1], [1.0, 9.3, 15.67], [2.8, 1.83, 15.67], [0.92, 12.15, 16.35], [2.88, 4.68, 16.35], [1.21, 3.22, 16.44], [2.6, 10.69, 16.44], [0.92, 7.73, 16.9], [2.88, 0.26, 16.9], [0.96, 14.93, 17.01], [2.84, 7.46, 17.01], [0.94, 6.0, 17.88], [2.86, 13.47, 17.88], [0.95, 13.27, 18.24], [2.85, 5.8, 18.24], [0.95, 9.02, 18.26], [2.85, 1.55, 18.26], [1.04, 11.6, 19.03], [2.76, 4.13, 19.03], [2.85, 6.71, 19.81], [0.95, 14.18, 19.81], [2.85, 2.46, 19.82], [0.95, 9.93, 19.82], [2.86, 9.73, 20.19], [0.94, 2.26, 20.19], [2.84, 0.79, 21.06], [0.96, 8.26, 21.06], [2.88, 7.99, 21.17], [0.92, 0.52, 21.17], [2.6, 12.51, 21.62], [1.21, 5.04, 21.62], [2.88, 3.58, 21.71], [0.92, 11.05, 21.71], [2.8, 6.43, 22.39], [1.0, 13.9, 22.39], [2.9, 8.91, 22.96], [0.9, 1.44, 22.96], [2.82, 11.75, 23.64], [0.98, 4.28, 23.64], [3.11, 2.83, 23.73], [0.69, 10.3, 23.73], [2.82, 7.34, 24.19], [0.98, 14.81, 24.19], [2.85, 14.59, 24.41], [0.94, 7.09, 24.26], [2.85, 5.62, 25.15], [0.96, 13.1, 25.25], [2.84, 12.86, 25.69], [0.95, 5.43, 25.48], [2.86, 8.54, 25.61], [0.78, 1.19, 25.51], [2.9, 11.13, 26.32], [0.82, 3.78, 26.2], [0.97, 6.39, 27.05], [2.85, 13.65, 27.32], [0.92, 2.14, 27.04], [2.85, 9.48, 27.11], [0.98, 9.38, 27.6], [2.83, 1.79, 27.21], [0.92, 0.6, 28.32], [2.86, 7.93, 28.56], [0.95, 7.47, 28.47], [2.84, 0.24, 28.31], [2.86, 4.67, 29.26], [1.17, 3.35, 28.8], [0.71, 6.15, 29.7], [2.8, 0.61, 30.1], [2.91, 3.32, 30.9], [1.11, 1.96, 30.69], [6.33, 13.51, 7.26], [4.7, 12.09, 7.15], [4.79, 0.03, 7.94], [6.69, 9.57, 8.37], [6.62, 12.54, 9.13], [4.5, 11.03, 8.96], [6.62, 8.24, 9.63], [4.74, 0.49, 9.7], [6.66, 0.28, 9.86], [4.74, 7.75, 9.55], [6.64, 6.33, 10.46], [4.75, 13.8, 10.69], [6.65, 13.6, 11.03], [4.75, 6.22, 10.97], [6.65, 9.29, 11.05], [4.76, 2.05, 10.72], [6.73, 11.91, 11.76], [4.71, 4.56, 11.73], [4.74, 7.16, 12.47], [6.65, 14.48, 12.59], [4.75, 2.81, 12.33], [6.64, 10.31, 12.59], [4.76, 10.12, 12.93], [6.65, 2.56, 12.77], [4.74, 1.19, 13.77], [6.67, 8.66, 13.77], [4.78, 8.39, 13.88], [6.62, 0.92, 13.88], [4.5, 12.9, 14.33], [6.91, 5.43, 14.33], [4.78, 3.97, 14.42], [6.62, 11.44, 14.42], [4.7, 6.82, 15.1], [6.7, 14.29, 15.1], [4.8, 9.3, 15.67], [6.6, 1.83, 15.67], [4.72, 12.15, 16.35], [6.68, 4.68, 16.35], [5.01, 3.22, 16.44], [6.4, 10.69, 16.44], [4.72, 7.73, 16.9], [6.68, 0.26, 16.9], [4.76, 14.93, 17.01], [6.64, 7.46, 17.01], [4.74, 6.0, 17.88], [6.66, 13.47, 17.88], [4.75, 13.27, 18.24], [6.65, 5.8, 18.24], [4.75, 9.02, 18.26], [6.65, 1.55, 18.26], [4.84, 11.6, 19.03], [6.56, 4.13, 19.03], [6.65, 6.71, 19.81], [4.75, 14.18, 19.81], [6.65, 2.46, 19.82], [4.75, 9.93, 19.82], [6.66, 9.73, 20.19], [4.74, 2.26, 20.19], [6.64, 0.79, 21.06], [4.76, 8.26, 21.06], [6.68, 7.99, 21.17], [4.72, 0.52, 21.17], [6.4, 12.51, 21.62], [5.01, 5.04, 21.62], [6.68, 3.58, 21.71], [4.72, 11.05, 21.71], [6.6, 6.43, 22.39], [4.8, 13.9, 22.39], [6.7, 8.91, 22.96], [4.7, 1.44, 22.96], [6.62, 11.75, 23.64], [4.78, 4.28, 23.64], [6.91, 2.83, 23.73], [4.5, 10.3, 23.73], [6.62, 7.34, 24.19], [4.78, 14.81, 24.19], [6.66, 14.47, 24.31], [4.74, 7.09, 24.28], [6.64, 5.64, 25.16], [4.74, 13.09, 25.23], [6.64, 12.87, 25.64], [4.75, 5.43, 25.49], [6.67, 8.57, 25.59], [4.89, 1.16, 25.53], [6.69, 11.16, 26.32], [4.68, 3.76, 26.15], [4.75, 6.32, 27.12], [6.61, 13.72, 27.25], [4.77, 2.16, 27.04], [6.67, 9.49, 27.1], [4.76, 9.36, 27.62], [6.64, 2.02, 27.58], [4.74, 0.63, 28.38], [6.68, 8.03, 28.47], [4.78, 7.51, 28.47], [6.65, 0.17, 28.4], [6.78, 4.63, 28.96], [4.52, 3.33, 28.75], [5.03, 6.31, 29.85], [6.64, 0.02, 30.18], [6.62, 3.34, 30.57], [4.75, 2.04, 30.52], [1.73, 3.01, 53.36], [3.62, 3.02, 52.21], [7.45, 3.01, 52.2], [7.46, 6.75, 52.23], [3.61, 6.75, 52.23], [3.58, 4.93, 50.84], [3.59, 8.57, 50.84], [1.74, 3.01, 50.81], [7.49, 8.56, 50.84], [7.48, 4.93, 50.85], [5.54, 6.75, 51.01], [1.74, 8.62, 49.47], [1.73, 4.88, 49.48], [5.53, 4.91, 49.59], [5.54, 8.59, 49.59], [1.73, 3.02, 48.11], [5.53, 6.75, 48.18], [3.6, 3.02, 46.76], [7.46, 3.01, 46.75], [7.4, 6.76, 46.76], [3.66, 6.75, 46.75], [3.63, 4.89, 45.38], [3.63, 8.62, 45.38], [1.73, 3.02, 45.4], [7.43, 8.62, 45.38], [7.44, 4.89, 45.38], [5.53, 6.75, 45.4], [1.73, 8.63, 44.04], [1.74, 4.88, 44.04], [5.53, 4.9, 44.04], [5.54, 8.61, 44.04], [1.73, 3.02, 42.64], [5.53, 6.76, 42.64], [3.6, 3.02, 41.25], [7.46, 3.01, 41.25], [7.4, 6.76, 41.25], [3.66, 6.75, 41.25], [3.63, 4.89, 39.87], [3.63, 8.62, 39.87], [1.73, 3.02, 39.9], [7.43, 8.62, 39.87], [7.44, 4.89, 39.87], [5.53, 6.75, 39.9], [1.73, 8.63, 38.53], [1.74, 4.88, 38.53], [5.53, 4.9, 38.53], [5.54, 8.61, 38.53], [1.75, 3.03, 37.16], [5.52, 6.77, 37.13], [3.6, 3.15, 35.8], [7.48, 2.99, 35.85], [7.38, 6.73, 35.74], [3.65, 6.86, 35.75], [3.48, 5.01, 34.41], [3.65, 8.64, 34.26], [1.72, 3.03, 34.44], [7.52, 8.52, 34.27], [7.32, 4.81, 34.46], [5.51, 6.76, 34.38], [1.77, 8.58, 32.93], [1.57, 4.88, 33.12], [5.41, 4.84, 33.09], [5.56, 8.54, 32.9], [5.35, 6.65, 31.69], [1.73, 10.48, 53.36], [3.62, 10.49, 52.21], [7.45, 10.48, 52.2], [7.46, 14.22, 52.23], [3.61, 14.22, 52.23], [3.58, 12.4, 50.84], [3.59, 1.1, 50.84], [1.74, 10.48, 50.81], [7.49, 1.09, 50.84], [7.48, 12.4, 50.85], [5.54, 14.22, 51.01], [1.74, 1.15, 49.47], [1.73, 12.35, 49.48], [5.53, 12.38, 49.59], [5.54, 1.12, 49.59], [1.73, 10.49, 48.11], [5.53, 14.22, 48.18], [3.6, 10.49, 46.76], [7.46, 10.48, 46.75], [7.4, 14.23, 46.76], [3.66, 14.22, 46.75], [3.63, 12.36, 45.38], [3.63, 1.15, 45.38], [1.73, 10.49, 45.4], [7.43, 1.15, 45.38], [7.44, 12.36, 45.38], [5.53, 14.22, 45.4], [1.73, 1.16, 44.04], [1.74, 12.35, 44.04], [5.53, 12.37, 44.04], [5.54, 1.14, 44.04], [1.73, 10.49, 42.64], [5.53, 14.23, 42.64], [3.6, 10.49, 41.25], [7.46, 10.48, 41.25], [7.4, 14.23, 41.25], [3.66, 14.22, 41.25], [3.63, 12.36, 39.87], [3.63, 1.15, 39.87], [1.73, 10.49, 39.9], [7.43, 1.15, 39.87], [7.44, 12.36, 39.87], [5.53, 14.22, 39.9], [1.73, 1.16, 38.53], [1.74, 12.35, 38.53], [5.53, 12.37, 38.53], [5.54, 1.14, 38.53], [1.74, 10.48, 37.06], [5.51, 14.21, 37.17], [3.59, 10.53, 35.61], [7.49, 10.42, 35.62], [7.4, 14.07, 35.85], [3.67, 14.22, 35.79], [3.55, 12.45, 34.3], [3.76, 1.24, 34.58], [1.74, 10.48, 34.21], [-0.03, 1.03, 34.66], [7.44, 12.33, 34.33], [5.56, 14.19, 34.46], [1.84, 1.01, 33.3], [1.69, 12.4, 32.96], [5.54, 12.43, 32.96], [5.71, 1.23, 33.29], [6.07, 14.25, 31.81]], "largest_force_eV_per_A": 0.053}, "notes_on_the_results": {"warnings": ["Bi₂Ti₄O₁₁'s bare levels, and so the dipole, are those of its partly filled plane, and may be far from a real surface's. So may the line-up, where the crystals hardly bond.", "Cu₃TaS₄'s bare levels, and so the dipole, are those of its partly filled plane, and may be far from a real surface's. So may the line-up, where the crystals hardly bond.", "The crystals have begun to react or mix, and the values include that. These atoms have lost at least half of their shortest bonds to their own crystal, and are bonded to the other: 1 O of Bi₂Ti₄O₁₁ (from Bi to Cu).", "Alone, the slab of Cu₃TaS₄ has rearranged, moving an atom of Cu by 3.8 Å. Its bare levels are that slab's, and the work is measured against it.", "The joined cell is the search's own, and wasn't started again from the lower bare film, so it may not be the lowest. A lower one would have a higher work, and could have another line-up and dipole.", "The comparison with measurements had each search's own bare slabs and joined cell, so it doesn't test a work that is found this way.", "The comparison with measurements had no search of the whole zone, and took every spin–orbit shift from r²SCAN, so it doesn't test how the edges of Bi₂Ti₄O₁₁ are found here."], "why_null": "Values of valence_offset_eV, conduction_offset_eV, interface_dipole_eV and alignment that aren't known to be sound are left out."}, "run_times": ["structure search with the learned potential PET-MAD and D3 (332 atoms): 1,139 s on 16 vCPUs (Intel Xeon).", "r²SCAN+rVV10 potentials and edges of a bulk crystal in our DFT code, 2 runs (8 to 34 atoms): 9 to 15 s each on 16 vCPUs (AMD EPYC).", "HSE06 band edges of a bulk crystal in our DFT code (34 atoms): 14 s on 60 vCPUs (AMD EPYC).", "HSE06 band edges of a bulk crystal in our DFT code (8 atoms): 15 s on 16 vCPUs (AMD EPYC).", "r²SCAN+rVV10 relaxation of a slab in our DFT code, 4 runs (128 to 332 atoms): 194 to 4,604 s each on 16 vCPUs (Intel Xeon).", "r²SCAN+rVV10 single point of a slab in our DFT code (332 atoms): 1,284 s on 60 vCPUs (Intel Xeon).", "r²SCAN+rVV10 single point of a slab in our DFT code, 2 runs (128 to 204 atoms): 150 to 355 s each on 16 vCPUs (Intel Xeon).", "r²SCAN+rVV10 relaxation of the film that starts from the table's slab in our DFT code (128 atoms): 140 s on 16 vCPUs (Intel Xeon).", "r²SCAN+rVV10 single point of the film that starts from the table's slab in our DFT code (128 atoms): 117 s on 16 vCPUs (Intel Xeon).", "HSE06 band edges of Bi₂Ti₄O₁₁, at listed points and over the zone, in our DFT code (34 atoms): 39 s on 16 vCPUs (AMD EPYC).", "HSE06 band edges of Bi₂Ti₄O₁₁ over the zone, without and with spin–orbit coupling, each started from r²SCAN, in our DFT code (34 atoms): 3,429 s on 16 vCPUs (Intel Xeon).", "HSE06 band edges of Cu₃TaS₄, at listed points and over the zone, in our DFT code (8 atoms): 20 s on 16 vCPUs (AMD EPYC)."]}